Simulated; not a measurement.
{"material": "P6₃/mmc Ti₂AlC(0001) on Pbcn BiVO₄(010)", "family": "metals on semiconductors and insulators", "design": {"substrate": "BiVO4 Pbcn", "film": "Ti2AlC", "fit": 1}, "method": "One abrupt interface between two stoichiometric slabs in vacuum, at 0 K, with the film strained to the substrate. Indices are on the axes of each space group's standard setting. Each crystal was relaxed beforehand in r²SCAN+rVV10 in VASP. The learned potential PET-MAD ranked its faces and endings, and with D3 chose the arrangement, and but for magnetic metals and some other magnets set the film's thinning and inner displacements and each slab's far face, which DFT holds as they are. r²SCAN+rVV10 in our DFT code (PAW, 480 eV, dipole correction) relaxed up to 6 Å on each side of the interface, and the same atoms of each slab alone, for up to three pairs of endings. The values are those of the pair with the highest work of separation less the cost of its two cuts, which is the potential's less what the bare slabs gain in DFT. Band edges are those of the unstrained bulk crystals in HSE06, plus any spin–orbit shift from r²SCAN in VASP, lined up by the atoms' potentials in each slab's middle, and followed to the interface along any field there.", "check_against_measurements": {"summary": "The barriers were compared with published measurements on 249 pairs, whatever face was measured and with a pair's two barriers related by its measured gap, and were 0.45 eV off for electrons and 0.53 for holes (root mean square), with the largest misses on wide gaps. Their differences between two substrates under one metal beat predicting none, though for electrons only narrowly without the gaps of over 5 eV, but those between two metals on one substrate didn't: they were 0.44 eV off against 0.38, though 70% of those measured at 0.2 eV or more had the right sign. The works were compared with those of 62 pairs, mostly from liquid drops on ceramics or glass and then raised by 28% (the median by which the solid metals' calculated surface energies exceed their liquids' measured surface tensions), and were 0.76 J/m² too high on average, most of all on nitrides, SiC and diamond, and their differences were worse than predicting none (1.04 against 0.54 J/m²). The dipole is unchecked. Where two metals' barriers were calculated to differ by 0.65 eV or more, the measured difference was typically a third of that, so a ranking of metals is the calculation's, and may not hold in real contacts. The 25 electron barriers that were calculated at 0.6 eV or less, with 1.5 eV or more for holes, were 0.5 eV too low on average. About a fifth of the library was added after this comparison: most of its magnets, ordered alloys and semimetals, every crystal of over 24 atoms, and those with Pr, Nd or a noble gas. Eleven electron barriers with those metals, seven of them Cr's, were then 0.77 eV off, or 0.43 without Cr on BN, which was 2.2 eV too low. Three more were stopped unfinished.", "properties": {"electron barrier": {"bar": "missed, with an error in a change of substrate of 0.63 eV, against a bar of 0.40 and 1.31 for predicting no change", "least_change_taken_as_resolved": "0.65 eV"}, "hole barrier": {"bar": "missed, with an error in a change of substrate of 0.80 eV, against a bar of 0.40 and 1.71 for predicting no change", "least_change_taken_as_resolved": "0.8 eV"}}, "failed": {"a barrier's change between two metals on one substrate": "an error of 0.44 eV, against a bar of 0.40 and 0.38 for predicting no change", "work of separation": "an error in a change of 1.04 J/m², against a bar of 0.45 and 0.54 for predicting no change"}}, "warnings": ["Nothing tests how far the two crystals would react in time, or whether this interface could be grown. Other faces, endings or oxygen contents can give very different values."], "caution": "Some of these results are doubtful; see the notes after them.", "substrate": {"formula": "BiVO4", "space_group": "Pbcn", "lattice_lengths_A": [5.014, 11.925, 5.257], "face": "(010)", "cells_in_the_ending": 1, "outer_planes_before_relaxing": "O₂, BiV at 1.0 Å, O₂ at 1.9 Å, O₂ at 2.7 Å", "on_the_relaxed_bare_face": "each element's outermost atom lies at a depth of 0.0 Å for O, 0.9 Å for V and 1.0 Å for Bi", "hse06_gap_eV": 3.55, "r2scan_rvv10_gap_without_spin_orbit_coupling_eV": 2.7, "spin_orbit_coupling_included": true, "bare_ionisation_energy_eV": 8.15, "bare_electron_affinity_eV": 4.6}, "film": {"formula": "Ti2AlC", "space_group": "P6_3/mmc", "lattice_lengths_A": [3.052, 3.052, 13.682], "face": "(0001)", "cells_in_the_ending": 1, "outer_planes_before_relaxing": "Ti, C at 1.1 Å, Ti at 2.3 Å", "on_the_relaxed_bare_face": "each element's outermost atom lies at a depth of 0.0 Å for Ti, 1.1 Å for C and 4.6 Å for Al", "note": "The lattice lengths are the unstrained crystal's, and the bare levels the strained film's.", "bare_work_function_eV": 4.81}, "fit": "10 cells of Ti₂AlC(0001) on 3 of BiVO₄(010), with [1-100] along [001], in 79.1 Å² and 224 atoms; the film is strained by −0.6% and −1.4% in the plane and +0.6% along its normal", "values": {"electron_barrier_eV": 0.27, "hole_barrier_eV": 3.27, "work_of_separation_J_per_m2": 3.77, "shortest_distance_across_A": 1.92, "interface_dipole_eV": -0.06}, "standard_errors": {"electron_barrier_eV": 0.2, "hole_barrier_eV": 0.2, "interface_dipole_eV": 0.2}, "definitions": {"electron_barrier_eV": "The substrate's conduction edge less the Fermi level.", "hole_barrier_eV": "The Fermi level less the substrate's valence edge.", "work_of_separation_J_per_m2": "The energy to part the interface into two relaxed slabs, with the film still strained.", "shortest_distance_across_A": "The shortest distance between an atom of the substrate and one of the film.", "interface_dipole_eV": "How far joining raises the film's levels against the substrate's, from where a common vacuum level puts them.", "standard_errors": "Rough allowances for tied endings, a field in a slab, charge in r²SCAN's bands or a semimetal's gap on the k-mesh. They aren't statistical, and leave out the method's own error."}, "search": ["the learned potential PET-MAD, with D3's dispersion, relaxed 32 placings of 2 pairs of endings, and has a work of separation of 3.97 J/m² for this one", "BiVO₄ ends, before relaxing and in one cell of its face, in O₂, BiV at 1.0 Å, O₂ at 1.9 Å, O₂ at 2.7 Å", "Ti₂AlC ends, before relaxing and in one cell of its face, in Ti, C at 1.1 Å, Ti at 2.3 Å"], "other_endings": [], "bonding": "shortest distance across 1.92 Å (Ti–O, the film's atom first); contacts within 1.17 times their covalent radii and 0.7 Å of both atoms' shortest: Ti–O 22.8 per nm² at 1.92–2.30 Å, Ti–Bi 1.3 per nm² at 2.82 Å", "structure": {"cell_A": [[0.0, 5.257, 0.0], [-15.041, 0.0, 0.0], [0.0, 0.0, 50.4]], "symbols": "O O Bi V O O O O V Bi O O O O Bi V O O O O V Bi O O O O Bi V O O O O V Bi O O O O Bi V O O O O V Bi O O O O Bi V O O O O V Bi O O O O Bi V O O O O V Bi O O O O Bi V O O O O V Bi O O O O Bi V O O O O V Bi O O O O Bi V O O O O V Bi O O O O Bi V O O O O V Bi O O O O Bi V O O O O V Bi O O O O Bi V O O O O V Bi O O Al Ti C Ti Al Ti C Ti Al Ti C Ti Al Ti C Ti Al Ti C Ti Al Ti C Ti Al Ti C Ti Al Ti C Ti Al Ti C Ti Al Ti C Ti Al Ti C Ti Al Ti C Ti Al Ti C Ti Al Ti C Ti Al Ti C Ti Al Ti C Ti Al Ti C Ti Al Ti C Ti Al Ti C Ti Al Ti C Ti", "substrate_atoms": 144, "positions_from_the_learned_potential_A": [[-6.76, 0.2, 7.24], [-8.29, 2.43, 7.24], [-10.03, 3.94, 8.21], [-7.52, 1.31, 8.19], [-6.24, 2.21, 9.1], [-8.8, 0.42, 9.11], [-8.83, 3.08, 9.96], [-6.21, 4.8, 9.95], [-7.52, 3.94, 10.79], [-10.03, 1.32, 10.9], [-8.24, 5.05, 11.83], [-6.81, 2.84, 11.83], [-9.29, 2.41, 13.18], [-5.75, 0.21, 13.18], [-7.52, 3.94, 14.08], [-10.03, 1.31, 14.23], [-8.75, 0.44, 15.09], [-6.29, 2.19, 15.09], [-6.29, 4.82, 15.9], [-8.75, 3.07, 15.9], [-10.03, 3.94, 16.75], [-7.52, 1.31, 16.9], [-5.75, 2.84, 17.8], [-9.29, 5.04, 17.8], [-6.78, 0.21, 19.15], [-8.26, 2.41, 19.15], [-10.03, 3.94, 20.04], [-7.52, 1.31, 20.19], [-6.24, 2.19, 21.05], [-8.8, 0.44, 21.05], [-8.8, 3.07, 21.86], [-6.24, 4.82, 21.86], [-7.52, 3.94, 22.71], [-10.03, 1.31, 22.87], [-8.26, 5.04, 23.76], [-6.78, 2.84, 23.76], [-9.16, 2.25, 25.35], [-5.67, 0.09, 25.43], [-7.79, 3.84, 25.93], [-10.14, 1.29, 26.44], [-9.26, 0.61, 27.8], [-6.49, 2.31, 26.76], [-6.27, 4.55, 28.76], [-8.96, 3.36, 27.99], [-9.98, 4.52, 28.96], [-7.52, 2.43, 29.31], [-4.89, 3.2, 30.54], [-9.51, 0.42, 30.43], [-1.75, 0.2, 7.24], [-3.27, 2.43, 7.24], [-5.01, 3.94, 8.21], [-2.51, 1.31, 8.19], [-1.23, 2.21, 9.1], [-3.78, 0.42, 9.11], [-3.81, 3.08, 9.96], [-1.2, 4.8, 9.95], [-2.51, 3.94, 10.79], [-5.01, 1.32, 10.9], [-3.22, 5.05, 11.83], [-1.79, 2.84, 11.83], [-4.28, 2.41, 13.18], [-0.74, 0.21, 13.18], [-2.51, 3.94, 14.08], [-5.01, 1.31, 14.23], [-3.74, 0.44, 15.09], [-1.28, 2.19, 15.09], [-1.28, 4.82, 15.9], [-3.74, 3.07, 15.9], [-5.01, 3.94, 16.75], [-2.51, 1.31, 16.9], [-0.74, 2.84, 17.8], [-4.28, 5.04, 17.8], [-1.77, 0.21, 19.15], [-3.24, 2.41, 19.15], [-5.01, 3.94, 20.04], [-2.51, 1.31, 20.19], [-1.23, 2.19, 21.05], [-3.79, 0.44, 21.05], [-3.79, 3.07, 21.86], [-1.23, 4.82, 21.86], [-2.51, 3.94, 22.71], [-5.01, 1.31, 22.87], [-3.24, 5.04, 23.76], [-1.77, 2.84, 23.76], [-4.14, 2.3, 25.25], [-0.75, 0.11, 24.95], [-2.61, 3.84, 25.87], [-5.12, 1.37, 26.32], [-4.17, 0.67, 27.7], [-1.54, 2.1, 26.66], [-1.33, 4.93, 28.08], [-3.76, 3.34, 27.97], [-4.62, 4.49, 28.99], [-2.32, 1.6, 28.64], [-1.74, 3.31, 30.49], [-3.63, 0.37, 30.4], [-11.78, 0.2, 7.24], [-13.3, 2.43, 7.24], [-15.04, 3.94, 8.21], [-12.54, 1.31, 8.19], [-11.25, 2.21, 9.1], [-13.81, 0.42, 9.11], [-13.84, 3.08, 9.96], [-11.23, 4.8, 9.95], [-12.54, 3.94, 10.79], [-0.0, 1.32, 10.9], [-13.25, 5.05, 11.83], [-11.82, 2.84, 11.83], [-14.3, 2.41, 13.18], [-10.76, 0.21, 13.18], [-12.53, 3.94, 14.08], [0.0, 1.31, 14.23], [-13.76, 0.44, 15.09], [-11.31, 2.19, 15.09], [-11.31, 4.82, 15.9], [-13.76, 3.07, 15.9], [0.0, 3.94, 16.75], [-12.53, 1.31, 16.9], [-10.76, 2.84, 17.8], [-14.3, 5.04, 17.8], [-11.8, 0.21, 19.15], [-13.27, 2.41, 19.15], [0.0, 3.94, 20.04], [-12.53, 1.31, 20.19], [-11.26, 2.19, 21.05], [-13.81, 0.44, 21.05], [-13.81, 3.07, 21.86], [-11.26, 4.82, 21.86], [-12.53, 3.94, 22.71], [0.0, 1.31, 22.87], [-13.27, 5.04, 23.76], [-11.8, 2.84, 23.76], [-14.31, 2.36, 25.11], [-10.67, 5.22, 25.47], [-12.52, 3.95, 25.9], [-0.06, 1.19, 26.02], [-13.89, 0.31, 26.83], [-11.49, 2.15, 26.92], [-11.56, 4.61, 28.27], [-14.75, 2.78, 28.62], [-0.34, 4.12, 29.32], [-13.09, 0.62, 29.32], [-10.93, 3.22, 30.51], [-0.57, 0.6, 30.6], [-9.48, 0.55, 43.16], [-10.99, 4.93, 40.92], [-9.48, 4.05, 39.75], [-9.48, 0.55, 38.59], [-10.99, 4.93, 36.34], [-9.48, 0.56, 34.05], [-9.47, 4.05, 32.89], [-10.97, 4.88, 31.7], [-12.49, 0.55, 43.16], [-13.99, 4.93, 40.92], [-12.49, 4.05, 39.75], [-12.49, 0.55, 38.59], [-13.99, 4.93, 36.34], [-12.48, 0.56, 34.05], [-12.5, 4.06, 32.92], [-14.09, 4.97, 31.82], [-10.98, 3.18, 43.16], [-12.49, 2.3, 40.92], [-10.99, 1.43, 39.75], [-10.99, 3.18, 38.59], [-12.49, 2.3, 36.34], [-10.98, 3.18, 34.06], [-10.99, 1.43, 32.89], [-12.39, 2.39, 31.68], [-0.45, 0.55, 43.16], [-1.96, 4.93, 40.92], [-0.46, 4.05, 39.75], [-0.46, 0.55, 38.59], [-1.96, 4.93, 36.34], [-0.46, 0.56, 34.12], [-0.47, 4.06, 32.98], [-1.95, 4.92, 31.76], [-13.99, 3.18, 43.16], [-0.46, 2.3, 40.92], [-13.99, 1.43, 39.75], [-13.99, 3.18, 38.59], [-0.46, 2.3, 36.34], [-13.99, 3.18, 34.07], [-13.99, 1.45, 32.93], [-0.5, 2.26, 31.76], [-3.46, 0.55, 43.16], [-4.97, 4.93, 40.92], [-3.46, 4.05, 39.75], [-3.46, 0.55, 38.59], [-4.97, 4.93, 36.34], [-3.46, 0.55, 34.1], [-3.46, 4.03, 32.98], [-4.88, 4.85, 31.79], [-1.96, 3.18, 43.16], [-3.46, 2.3, 40.92], [-1.96, 1.43, 39.75], [-1.96, 3.18, 38.59], [-3.47, 2.3, 36.34], [-1.97, 3.18, 34.11], [-1.97, 1.43, 32.96], [-3.5, 2.29, 31.74], [-6.47, 0.55, 43.16], [-7.98, 4.93, 40.92], [-6.47, 4.05, 39.75], [-6.47, 0.55, 38.59], [-7.98, 4.93, 36.34], [-6.48, 0.54, 34.05], [-6.48, 4.06, 32.92], [-8.05, 4.94, 31.7], [-4.96, 3.18, 43.16], [-6.47, 2.3, 40.92], [-4.97, 1.43, 39.75], [-4.97, 3.18, 38.59], [-6.47, 2.3, 36.34], [-4.97, 3.16, 34.12], [-4.95, 1.41, 32.95], [-6.38, 2.37, 31.81], [-7.97, 3.18, 43.16], [-9.48, 2.3, 40.92], [-7.98, 1.43, 39.75], [-7.98, 3.18, 38.59], [-9.48, 2.3, 36.34], [-7.99, 3.16, 34.05], [-7.98, 1.42, 32.88], [-9.52, 2.26, 31.63]], "relaxed_positions_A": [[-6.76, 0.2, 7.24], [-8.29, 2.43, 7.24], [-10.03, 3.94, 8.21], [-7.52, 1.31, 8.19], [-6.24, 2.21, 9.1], [-8.8, 0.42, 9.11], [-8.83, 3.08, 9.96], [-6.21, 4.8, 9.95], [-7.52, 3.94, 10.79], [-10.03, 1.32, 10.9], [-8.24, 5.05, 11.83], [-6.81, 2.84, 11.83], [-9.29, 2.41, 13.18], [-5.75, 0.21, 13.18], [-7.52, 3.94, 14.08], [-10.03, 1.31, 14.23], [-8.75, 0.44, 15.09], [-6.29, 2.19, 15.09], [-6.29, 4.82, 15.9], [-8.75, 3.07, 15.9], [-10.03, 3.94, 16.75], [-7.52, 1.31, 16.9], [-5.75, 2.84, 17.8], [-9.29, 5.04, 17.8], [-6.78, 0.21, 19.15], [-8.26, 2.41, 19.15], [-10.03, 3.94, 20.04], [-7.52, 1.31, 20.19], [-6.24, 2.19, 21.05], [-8.8, 0.44, 21.05], [-8.8, 3.07, 21.86], [-6.24, 4.82, 21.86], [-7.52, 3.94, 22.71], [-10.03, 1.31, 22.87], [-8.26, 5.04, 23.76], [-6.78, 2.84, 23.76], [-9.36, 2.47, 25.23], [-5.36, -0.3, 25.42], [-7.62, 3.61, 26.07], [-10.32, 1.5, 26.3], [-9.24, 0.96, 27.55], [-6.72, 1.7, 26.5], [-6.24, 3.72, 28.05], [-8.97, 3.66, 28.04], [-9.64, 5.0, 28.79], [-6.94, 0.89, 29.59], [-4.98, 3.39, 30.56], [-9.77, 0.52, 30.64], [-1.75, 0.2, 7.24], [-3.27, 2.43, 7.24], [-5.01, 3.94, 8.21], [-2.51, 1.31, 8.19], [-1.23, 2.21, 9.1], [-3.78, 0.42, 9.11], [-3.81, 3.08, 9.96], [-1.2, 4.8, 9.95], [-2.51, 3.94, 10.79], [-5.01, 1.32, 10.9], [-3.22, 5.05, 11.83], [-1.79, 2.84, 11.83], [-4.28, 2.41, 13.18], [-0.74, 0.21, 13.18], [-2.51, 3.94, 14.08], [-5.01, 1.31, 14.23], [-3.74, 0.44, 15.09], [-1.28, 2.19, 15.09], [-1.28, 4.82, 15.9], [-3.74, 3.07, 15.9], [-5.01, 3.94, 16.75], [-2.51, 1.31, 16.9], [-0.74, 2.84, 17.8], [-4.28, 5.04, 17.8], [-1.77, 0.21, 19.15], [-3.24, 2.41, 19.15], [-5.01, 3.94, 20.04], [-2.51, 1.31, 20.19], [-1.23, 2.19, 21.05], [-3.79, 0.44, 21.05], [-3.79, 3.07, 21.86], [-1.23, 4.82, 21.86], [-2.51, 3.94, 22.71], [-5.01, 1.31, 22.87], [-3.24, 5.04, 23.76], [-1.77, 2.84, 23.76], [-4.18, 2.18, 25.36], [-0.73, 0.18, 24.9], [-2.7, 3.76, 25.97], [-5.13, 1.09, 26.3], [-4.29, 0.57, 27.79], [-1.57, 2.06, 26.72], [-1.32, 4.93, 28.19], [-3.6, 3.37, 28.0], [-4.94, 4.19, 28.87], [-2.36, 1.53, 28.79], [-1.86, 3.36, 30.63], [-3.52, 0.67, 30.71], [-11.78, 0.2, 7.24], [-13.3, 2.43, 7.24], [-15.04, 3.94, 8.21], [-12.54, 1.31, 8.19], [-11.25, 2.21, 9.1], [-13.81, 0.42, 9.11], [-13.84, 3.08, 9.96], [-11.23, 4.8, 9.95], [-12.54, 3.94, 10.79], [-0.0, 1.32, 10.9], [-13.25, 5.05, 11.83], [-11.82, 2.84, 11.83], [-14.3, 2.41, 13.18], [-10.76, 0.21, 13.18], [-12.53, 3.94, 14.08], [0.0, 1.31, 14.23], [-13.76, 0.44, 15.09], [-11.31, 2.19, 15.09], [-11.31, 4.82, 15.9], [-13.76, 3.07, 15.9], [0.0, 3.94, 16.75], [-12.53, 1.31, 16.9], [-10.76, 2.84, 17.8], [-14.3, 5.04, 17.8], [-11.8, 0.21, 19.15], [-13.27, 2.41, 19.15], [0.0, 3.94, 20.04], [-12.53, 1.31, 20.19], [-11.26, 2.19, 21.05], [-13.81, 0.44, 21.05], [-13.81, 3.07, 21.86], [-11.26, 4.82, 21.86], [-12.53, 3.94, 22.71], [0.0, 1.31, 22.87], [-13.27, 5.04, 23.76], [-11.8, 2.84, 23.76], [-14.35, 2.44, 25.11], [-10.88, 5.43, 25.35], [-12.65, 4.07, 25.84], [-0.1, 1.25, 26.01], [-13.94, 0.38, 26.85], [-11.61, 2.35, 26.93], [-11.35, 4.92, 28.57], [-14.89, 2.7, 28.82], [-0.39, 4.11, 29.46], [-13.13, 0.7, 29.39], [-11.1, 3.23, 30.78], [-0.65, 0.65, 30.74], [-9.62, 0.68, 43.31], [-11.13, 5.06, 41.06], [-9.63, 4.18, 39.89], [-9.63, 0.68, 38.74], [-11.13, 5.06, 36.48], [-9.63, 0.68, 34.22], [-9.64, 4.16, 33.05], [-11.11, 4.94, 31.86], [-12.63, 0.68, 43.31], [-14.14, 5.06, 41.06], [-12.64, 4.18, 39.89], [-12.64, 0.68, 38.74], [-14.14, 5.06, 36.48], [-12.62, 0.67, 34.21], [-12.65, 4.17, 33.08], [-14.22, 5.09, 31.98], [-11.13, 3.31, 43.31], [-12.63, 2.43, 41.06], [-11.13, 1.55, 39.89], [-11.13, 3.31, 38.74], [-12.64, 2.43, 36.48], [-11.12, 3.3, 34.25], [-11.14, 1.54, 33.05], [-12.58, 2.49, 31.87], [-0.6, 0.68, 43.31], [-2.11, 5.06, 41.06], [-0.6, 4.18, 39.89], [-0.6, 0.68, 38.74], [-2.11, 5.06, 36.48], [-0.61, 0.69, 34.28], [-0.61, 4.18, 33.14], [-2.1, 5.07, 31.9], [-14.14, 3.31, 43.31], [-0.6, 2.43, 41.06], [-14.14, 1.55, 39.89], [-14.14, 3.31, 38.74], [-0.6, 2.43, 36.48], [-14.13, 3.29, 34.23], [-14.13, 1.55, 33.08], [-0.62, 2.37, 31.91], [-3.61, 0.68, 43.31], [-5.11, 5.06, 41.06], [-3.61, 4.18, 39.89], [-3.61, 0.68, 38.74], [-5.12, 5.06, 36.48], [-3.62, 0.71, 34.22], [-3.61, 4.2, 33.06], [-5.04, 5.08, 31.81], [-2.1, 3.31, 43.31], [-3.61, 2.43, 41.06], [-2.11, 1.55, 39.89], [-2.11, 3.31, 38.74], [-3.61, 2.43, 36.48], [-2.12, 3.32, 34.24], [-2.1, 1.57, 33.1], [-3.57, 2.44, 31.85], [-6.61, 0.68, 43.31], [-8.12, 5.06, 41.06], [-6.62, 4.18, 39.89], [-6.62, 0.68, 38.74], [-8.12, 5.06, 36.48], [-6.6, 0.7, 34.15], [-6.62, 4.23, 33.0], [-8.21, 5.13, 31.88], [-5.11, 3.31, 43.31], [-6.62, 2.43, 41.06], [-5.11, 1.55, 39.89], [-5.11, 3.31, 38.74], [-6.62, 2.43, 36.48], [-5.12, 3.34, 34.2], [-5.1, 1.59, 33.01], [-6.52, 2.53, 31.84], [-8.12, 3.31, 43.31], [-9.63, 2.43, 41.06], [-8.12, 1.55, 39.89], [-8.12, 3.31, 38.74], [-9.63, 2.43, 36.48], [-8.13, 3.3, 34.15], [-8.11, 1.57, 33.0], [-9.75, 2.34, 31.81]], "largest_force_eV_per_A": 0.06}, "notes_on_the_results": {"known_limit": "Against measurements of liquid metals on crystals with a gap, this method's works of separation did worse than predicting no change. They are those of ideal, clean faces, and can be many times the measured ones, above all on diamond, SiC and nitrides. Pbcn BiVO₄'s gap here, which adds spin–orbit shifts from r²SCAN in VASP to HSE06's edges at a set of k-points, is probably wider than HSE06's own. ", "warnings": ["The Fermi level has reached r²SCAN's own conduction band, whose carriers hold it back, so the barriers are less sure. The edges are read just behind the relaxed atoms.", "The joined cell has rearranged, moving an atom of O in BiVO₄ by 1.9 Å, and another search could end elsewhere.", "The crystals have begun to react or mix, and the values include that. These atoms have lost at least half of their shortest bonds to their own crystal, and are bonded to the other: 1 Bi of BiVO₄ (from O to Ti) and 3 O of BiVO₄ (from V to Ti)."]}, "run_times": ["structure search with the learned potential PET-MAD and D3 (224 atoms): 500 s on 16 vCPUs (Intel Xeon).", "r²SCAN+rVV10 potentials and edges of a bulk crystal in our DFT code (24 atoms): 9 s on 16 vCPUs (AMD EPYC).", "HSE06 band edges of a bulk crystal in our DFT code (24 atoms): 12 s on 60 vCPUs (AMD EPYC).", "r²SCAN+rVV10 relaxation of a slab in our DFT code, 4 runs (80 to 224 atoms): 101 to 3,644 s each on 16 vCPUs (AMD EPYC, Intel Xeon).", "r²SCAN+rVV10 single point of a slab in our DFT code (224 atoms): 211 s on 60 vCPUs (Intel Xeon).", "r²SCAN+rVV10 single point of a slab in our DFT code, 2 runs (80 to 144 atoms): 59 to 86 s each on 16 vCPUs (AMD EPYC)."]}